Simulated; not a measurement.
{"property": "local vibrational modes of a defect", "host": "polar orthorhombic HfO₂", "formula": "HfO2", "defect": "C on a site of O paired with an interstitial H", "symbol": "C_O–H_i", "charge": "+1", "space_group_of_the_host": "Pca2_1", "series": ["Local modes of an interstitial H paired with another defect, in polar orthorhombic HfO₂", "Local modes of C_O–H_i in polar orthorhombic HfO₂, by charge", "Local modes of C_O–H_i(+1) across hosts"], "method": "Every value is calculated by DFT, and not measured, in the plane-wave PAW program VASP 6.6.1, and is in the meta-GGA r²SCAN unless it's under another method's name. The cell has 96 sites, on the lattice of r²SCAN in our DFT code, with one mean-value k-point, a cutoff of 500 eV and the PAW files C_GW_new, H_GW, Hf_sv_GW and O_GW_new. Its charge has a uniform background, and its forces no correction for that. Each run began with a rough one in PBEsol, from neutral atoms, whose mismatch in charge can set off a BRMIX warning there. The form and spin that it starts from were the lowest at this charge in HSE06, in a search of many sites, shapes and spins in our DFT code, on an earlier build, in which this charge is stable for some Fermi levels. That leaves out states whose carrier spreads into the host's bands. Such a search misses a lower form in about 4% of cases. r²SCAN relaxed that start, and moved each light atom (H#1 and C#2) by ±0.02 Å along three axes. The other force constants began as the perfect supercell's in r²SCAN, with guessed springs for new bonds. Those that a local mode needs were then calculated, by further moves along it, until at least 95% of it lay along calculated moves. That analysis is by our own code. To compare methods, the screened hybrid HSE06 and the GGAs PBEsol and RPBE were each set to relax the defect in that cell, and to move it there along the highest of those modes, up to three (only the highest of a degenerate set), allowing for a small change in their shape. All keep that one lattice. Each method's own would change its values. A stretch's anharmonic levels solve Schrödinger's equation on r²SCAN's curve along that mode alone. That leaves out its coupling to bends, rotation and the neighbours' own motion, which matters most for H between two atoms or in a strong hydrogen bond. There is no dispersion term, spin–orbit coupling, temperature or zero-point expansion of the lattice.", "lab_check": "For modes of H, r²SCAN passed a check against 43 measured lines, mostly stretches, in Si, Ge, III–V and II–VI compounds and oxides. Taking the anharmonic fundamental where one is given, it was 3.3% off on average and 12% at worst, and its changes between defects in one host were 15% off, with the right sign in all 61 that were over 3%. Ten of those stretches have only a harmonic value, which was 5% too high on average. With the same anharmonic shifts, HSE06 was about 4% off (mostly too high), PBEsol 6% (mostly too low) and RPBE 3%. For modes of heavier atoms, r²SCAN passed a check against 45 measured lines in semiconductors, with none in an oxide. It found no mode for one. Its harmonic values of the rest were 2.0% off on average and 9% at worst, and its changes between defects in one host were 8% off, with the right sign in 269 of the 270 that were over 3%. HSE06 was about 2% off, and PBEsol and RPBE 3 to 4% too low. Over both H and heavier atoms, 45 isotope shifts were 4.6% off. Most of the measured lines were read in abstracts, reviews and tables, and no mode in a gap of the host's bands was among them.", "known_error": "In 95 defects in oxides, nitrides and other crystals with wide gaps, a cell of about twice this size changed local modes by 0.5% on average and 2.6% at most, but for one that relaxed otherwise. A 2×2×2 k-mesh changed those of about 120 defects by 0.2% on average and 3% at most. Harder PAW files at 950 eV changed 115 defects' modes by 0.5% on average and 7% at most. Moving every atom changed three defects' by at most 0.2%. A mode near a band's edge can count as local in one cell and not in another, and one can be missed if it's weakly localised, above all in a gap, or if it lies mostly on a displaced neighbour. Under 1,000 cm⁻¹ HSE06's values, which come from its forces, are now and then rough. ", "definitions": "A local mode here lies outside the perfect crystal's phonon bands (over 1% above their top, or in a gap and 2.5% clear of them), and has at least 30% of its kinetic energy on the light atoms and their neighbours. The defect's other atoms may have modes of their own, which are given apart, and only where they were calculated and lie over 2% above the bands. The point group is that of the atoms within about 3 Å of the defect, to 0.05 Å. Modes that it makes degenerate are given as one, at their mean, since the cell's shape and its k-points can split them, and can lower the point group too. Wavenumbers are harmonic unless they're called anharmonic, and are for each element's commonest isotope. Whether a mode shows in infrared absorption or Raman scattering isn't calculated. A light atom's force constants and own wavenumbers are with every other atom held, along its three principal axes, and aren't lines of a spectrum. Its quartiles are those of the wavenumbers among which its kinetic energy along that axis is shared once all atoms move. Inside the host's bands these are rough, since they rest mostly on the perfect crystal's force constants, and are no sharp lines. A small v is a vacancy.", "structure_in_r²SCAN": {"shape": "One H lies between the sites, with 1 C at 1.09 Å, 6 O at 2.09 to 2.49 Å and 1 Hf at 2.49 Å. One C lies 0.78 Å from a 3-fold site of O, with 1 H at 1.09 Å, 1 O at 1.57 Å and 2 Hf at 2.11 to 2.21 Å. Those two atoms are 1.09 Å apart.", "point_group": "C1", "atoms_Å": {"H#1": "0.000 0.000 0.000", "C#2": "0.019 0.749 -0.792", "O#3": "1.519 1.208 -0.787", "Hf#4": "0.056 2.687 0.041", "Hf#5": "-0.163 -0.317 -2.722", "Hf#6": "-0.233 -0.250 2.465"}, "largest_force_left_eV/Å": 0.008}, "electrons_in_r²SCAN": {"net_spin_μB": 0, "least_gap_within_one_spin_at_the_k_point_eV": 3.41, "energies_of_other_net_spins_above_it_unrelaxed_eV": {"2 μB": 3.14}}, "top_of_the_host's_phonon_bands_in_r²SCAN": "786 cm⁻¹, from the force constants of a perfect cell of 144 sites. Those lack the long-range field of the longest longitudinal optical waves, which may lie higher, or in a gap. Without that field a gap among the optical bands can also close, and a mode in it then isn't listed.", "local_modes": [{"r²SCAN_wavenumber_cm⁻¹": 3055, "degeneracy": 1, "lies": "288% above the host's phonon bands", "motion": "It mainly stretches C#2–H#1.", "shares_of_its_kinetic_energy": {"H#1": 0.93, "C#2": 0.07}, "moves_for_a_longest_of_1": {"H#1": "0.01 -0.70 0.72", "C#2": "0.00 0.06 -0.06"}, "changes_of_bonds_with_those_moves": {"H#1–C#2": 1.08, "H#1–Hf#6": -0.78}, "isotopes_in_r²SCAN": [{"change": "D in place of H at H#1", "wavenumber_cm⁻¹": 2238, "shift_cm⁻¹": -817.6, "ratio_of_H's_to_D's": 1.365}, {"change": "¹³C in place of ¹²C at C#2", "wavenumber_cm⁻¹": 3047, "shift_cm⁻¹": -8.2}], "anharmonic_in_r²SCAN": {"fundamental_cm⁻¹": 2935, "change_from_the_harmonic_%": -3.9, "first_overtone_cm⁻¹": 5751, "fundamental_with_D_cm⁻¹": 2173, "ratio_of_H's_to_D's": 1.351, "change_in_C#2–H#1_in_Å_and_energy_in_eV": ["-0.277 2.227", "-0.139 0.407", "0.000 0.000", "0.139 0.237", "0.277 0.746", "0.416 1.348"]}, "by_method_cm⁻¹": {"r²SCAN": 3055, "HSE06": 3084, "PBEsol": 2925, "RPBE": 3012}, "methods'_range_as_%_of_their_mean": 5.2}, {"r²SCAN_wavenumber_cm⁻¹": 1240, "degeneracy": 1, "lies": "58% above the host's phonon bands", "motion": "H#1 moves across its bond to C#2: a bend, or wag.", "shares_of_its_kinetic_energy": {"H#1": 0.91, "C#2": 0.05, "O#3": 0.04}, "moves_for_a_longest_of_1": {"H#1": "0.99 0.15 0.07", "C#2": "-0.04 0.04 -0.04", "O#3": "-0.02 -0.04 0.03"}, "isotopes_in_r²SCAN": [{"change": "D in place of H at H#1", "wavenumber_cm⁻¹": 921, "shift_cm⁻¹": -318.9, "ratio_of_H's_to_D's": 1.346}, {"change": "¹³C in place of ¹²C at C#2", "wavenumber_cm⁻¹": 1238, "shift_cm⁻¹": -2.4}, {"change": "¹⁸O in place of ¹⁶O at O#3", "wavenumber_cm⁻¹": 1238, "shift_cm⁻¹": -2.8}], "by_method_cm⁻¹": {"r²SCAN": 1240, "HSE06": 1260, "PBEsol": 1184, "RPBE": 1202}, "methods'_range_as_%_of_their_mean": 6.2}, {"r²SCAN_wavenumber_cm⁻¹": 885, "degeneracy": 1, "lies": "13% above the host's phonon bands", "motion": "H#1 moves across its bond to C#2: a bend, or wag.", "shares_of_its_kinetic_energy": {"H#1": 0.54, "C#2": 0.41}, "moves_for_a_longest_of_1": {"H#1": "0.13 -0.67 -0.73", "C#2": "0.03 0.22 0.13"}, "changes_of_bonds_with_those_moves": {"H#1–Hf#6": 0.67, "C#2–O#3": -0.12, "C#2–Hf#4": -0.26, "C#2–Hf#5": 0.22}, "isotopes_in_r²SCAN": [{"change": "D in place of H at H#1", "no_value": "It then mixes with other modes, or no longer counts as local."}, {"change": "¹³C in place of ¹²C at C#2", "wavenumber_cm⁻¹": 873, "shift_cm⁻¹": -11.9}], "by_method_cm⁻¹": {"r²SCAN": 885, "HSE06": 898, "PBEsol": 852, "RPBE": 873}, "methods'_range_as_%_of_their_mean": 5.2}, {"r²SCAN_wavenumber_cm⁻¹": 805, "degeneracy": 1, "lies": "2% above the host's phonon bands, but so near them that the longest longitudinal optical waves, which the cell lacks, may reach it", "motion": "H#1 moves across its bond to C#2: a bend, or wag.", "shares_of_its_kinetic_energy": {"H#1": 0.42, "C#2": 0.41}, "moves_for_a_longest_of_1": {"H#1": "0.15 -0.73 -0.67", "C#2": "-0.03 -0.23 -0.17"}, "changes_of_bonds_with_those_moves": {"H#1–Hf#6": 0.61, "C#2–O#3": 0.14, "C#2–Hf#4": 0.29, "C#2–Hf#5": -0.27}, "isotopes_in_r²SCAN": [{"change": "D in place of H at H#1", "no_value": "It then mixes with other modes, or no longer counts as local."}, {"change": "¹³C in place of ¹²C at C#2", "no_value": "It then mixes with other modes, or no longer counts as local."}]}], "light_atoms_in_r²SCAN": [{"atom": "H#1", "neighbours_Å": {"C#2": 1.091, "Hf#6": 2.489}, "angle_between_them_°": 142, "principal_axes": [{"axis": "0.00 -0.70 0.72", "force_constant_eV/Å²": 32.2, "own_wavenumber_cm⁻¹": 2949, "quartiles_cm⁻¹": [3060, 3060, 3060]}, {"axis": "0.99 0.12 0.12", "force_constant_eV/Å²": 5.22, "own_wavenumber_cm⁻¹": 1187, "quartiles_cm⁻¹": [1240, 1240, 1240]}, {"axis": "-0.17 0.70 0.69", "force_constant_eV/Å²": 2.63, "own_wavenumber_cm⁻¹": 843, "quartiles_cm⁻¹": [810, 890, 890]}], "harmonic_zero_point_energy_saved_by_D_meV": 88}, {"atom": "C#2", "neighbours_Å": {"H#1": 1.091, "O#3": 1.568, "Hf#4": 2.11, "Hf#5": 2.212}, "principal_axes": [{"axis": "0.03 -0.85 0.53", "force_constant_eV/Å²": 40.3, "own_wavenumber_cm⁻¹": 956, "quartiles_cm⁻¹": [410, 480, 650]}, {"axis": "0.11 0.53 0.84", "force_constant_eV/Å²": 27.4, "own_wavenumber_cm⁻¹": 787, "quartiles_cm⁻¹": [650, 810, 890]}, {"axis": "0.99 -0.03 -0.11", "force_constant_eV/Å²": 13.2, "own_wavenumber_cm⁻¹": 546, "quartiles_cm⁻¹": [300, 570, 670]}]}], "bonds_by_method_Å": {"H#1–C#2": {"r²SCAN": 1.091, "HSE06": 1.09, "PBEsol": 1.107, "RPBE": 1.095}}, "host_crystal": {"primitive_cell_Å": ["0.0000 5.0301 0.0000", "0.0000 0.0000 5.0588", "5.2461 0.0000 0.0000"], "supercell_matrices": {"96 sites": [[0, 0, 2], [1, 2, 0], [-2, 0, 1]]}}, "run_times": ["r²SCAN relaxation, force constants and local modes, in VASP, in the small cell (97 atoms): 3,977 s on 32 vCPUs (AMD EPYC).", "HSE06 relaxation and displacements, in VASP, in the small cell (97 atoms): 8,130 s on 32 vCPUs (AMD EPYC).", "PBEsol relaxation and displacements, in VASP, in the small cell (97 atoms): 696 s on 16 vCPUs (AMD EPYC).", "RPBE relaxation and displacements, in VASP, in the small cell (97 atoms): 1,352 s on 16 vCPUs (Intel Xeon).", "r²SCAN single point at another spin, in VASP, in the small cell (97 atoms): 263 s on 32 vCPUs (AMD EPYC)."]}